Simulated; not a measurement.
{"material": "Fm-3m VN(100) on Pa-3 PtP₂(100)", "family": "metals on semiconductors and insulators", "design": {"substrate": "PtP2", "film": "VN", "fit": 1}, "method": "One abrupt interface between two stoichiometric slabs in vacuum, at 0 K, with the film strained to the substrate. Indices are on the axes of each space group's standard setting. Each crystal was relaxed beforehand in r²SCAN+rVV10 in VASP. The learned potential PET-MAD ranked its faces and endings, and with D3 chose the arrangement, and but for magnetic metals and some other magnets set the film's thinning and inner displacements and each slab's far face, which DFT holds as they are. r²SCAN+rVV10 in our DFT code (PAW, 480 eV, dipole correction) relaxed up to 6 Å on each side of the interface, and the same atoms of each slab alone, for up to three pairs of endings. The values are those of the pair with the highest work of separation less the cost of its two cuts, which is the potential's less what the bare slabs gain in DFT. Band edges are those of the unstrained bulk crystals in HSE06, plus any spin–orbit shift from r²SCAN in VASP, lined up by the atoms' potentials in each slab's middle, and followed to the interface along any field there.", "check_against_measurements": {"summary": "The barriers were compared with published measurements on 249 pairs, whatever face was measured and with a pair's two barriers related by its measured gap, and were 0.45 eV off for electrons and 0.53 for holes (root mean square), with the largest misses on wide gaps. Their differences between two substrates under one metal beat predicting none, though for electrons only narrowly without the gaps of over 5 eV, but those between two metals on one substrate didn't: they were 0.44 eV off against 0.38, though 70% of those measured at 0.2 eV or more had the right sign. The works were compared with those of 62 pairs, mostly from liquid drops on ceramics or glass and then raised by 28% (the median by which the solid metals' calculated surface energies exceed their liquids' measured surface tensions), and were 0.76 J/m² too high on average, most of all on nitrides, SiC and diamond, and their differences were worse than predicting none (1.04 against 0.54 J/m²). The dipole is unchecked. Where two metals' barriers were calculated to differ by 0.65 eV or more, the measured difference was typically a third of that, so a ranking of metals is the calculation's, and may not hold in real contacts. The 25 electron barriers that were calculated at 0.6 eV or less, with 1.5 eV or more for holes, were 0.5 eV too low on average. About a fifth of the library was added after this comparison: most of its magnets, ordered alloys and semimetals, every crystal of over 24 atoms, and those with Pr, Nd or a noble gas. Eleven electron barriers with those metals, seven of them Cr's, were then 0.77 eV off, or 0.43 without Cr on BN, which was 2.2 eV too low. Three more were stopped unfinished.", "properties": {"electron barrier": {"bar": "missed, with an error in a change of substrate of 0.63 eV, against a bar of 0.40 and 1.31 for predicting no change", "least_change_taken_as_resolved": "0.65 eV"}, "hole barrier": {"bar": "missed, with an error in a change of substrate of 0.80 eV, against a bar of 0.40 and 1.71 for predicting no change", "least_change_taken_as_resolved": "0.8 eV"}}, "failed": {"a barrier's change between two metals on one substrate": "an error of 0.44 eV, against a bar of 0.40 and 0.38 for predicting no change", "work of separation": "an error in a change of 1.04 J/m², against a bar of 0.45 and 0.54 for predicting no change"}}, "known_limit": "Against measurements of liquid metals on crystals with a gap, this method's works of separation did worse than predicting no change. They are those of ideal, clean faces, and can be many times the measured ones, above all on diamond, SiC and nitrides.", "warnings": ["VN is taken to have no magnetic order, and so has no spin here, whether or not r²SCAN would give it a moment.", "Nothing tests how far the two crystals would react in time, or whether this interface could be grown. Other faces, endings or oxygen contents can give very different values."], "caution": "Some of these results are doubtful; see the notes after them.", "substrate": {"formula": "PtP2", "space_group": "Pa-3", "lattice_lengths_A": [5.713, 5.713, 5.713], "face": "(100)", "cells_in_the_ending": 1, "outer_planes_before_relaxing": "P₂, Pt₂ at 0.6 Å, P₂ at 1.3 Å, P₂ at 2.9 Å", "on_the_relaxed_bare_face": "each element's outermost atom lies at a depth of 0.0 Å for P and 0.7 Å for Pt", "hse06_gap_eV": 1.76, "r2scan_rvv10_gap_without_spin_orbit_coupling_eV": 1.41, "spin_orbit_coupling_included": true, "bare_ionisation_energy_eV": 6.14, "bare_electron_affinity_eV": 4.38}, "film": {"formula": "VN", "space_group": "Fm-3m", "lattice_lengths_A": [4.099, 4.099, 4.099], "face": "(100)", "cells_in_the_ending": 1, "outer_planes_before_relaxing": "VN, VN at 2.0 Å", "on_the_relaxed_bare_face": "each element's outermost atom lies at a depth of 0.0 Å for N and 0.3 Å for V", "note": "The lattice lengths are the unstrained crystal's, and the bare levels the strained film's.", "bare_work_function_eV": 3.81}, "fit": "4 cells of VN(100) on 1 of PtP₂(100), with [01-1] along [010], in 32.6 Å² and 96 atoms; the film is strained by −1.5% and −1.5% in the plane and +1.1% along its normal", "values": {"electron_barrier_eV": 1.26, "hole_barrier_eV": 0.49, "work_of_separation_J_per_m2": 1.91, "shortest_distance_across_A": 2.46, "interface_dipole_eV": -1.83}, "standard_errors": {}, "definitions": {"electron_barrier_eV": "The substrate's conduction edge less the Fermi level.", "hole_barrier_eV": "The Fermi level less the substrate's valence edge.", "work_of_separation_J_per_m2": "The energy to part the interface into two relaxed slabs, with the film still strained.", "shortest_distance_across_A": "The shortest distance between an atom of the substrate and one of the film.", "interface_dipole_eV": "How far joining raises the film's levels against the substrate's, from where a common vacuum level puts them."}, "search": ["the learned potential PET-MAD, with D3's dispersion, relaxed 32 placings, and has a work of separation of 2.20 J/m² for this one", "PtP₂ ends, before relaxing and in one cell of its face, in P₂, Pt₂ at 0.6 Å, P₂ at 1.3 Å, P₂ at 2.9 Å", "VN ends, before relaxing and in one cell of its face, in VN, VN at 2.0 Å"], "other_endings": [], "bonding": "shortest distance across 2.46 Å (V–P, the film's atom first); contacts within 1.17 times their covalent radii and 0.7 Å of both atoms' shortest: V–P 6.1 per nm² at 2.46 Å, V–Pt 6.1 per nm² at 2.98–2.99 Å", "structure": {"cell_A": [[5.713, 0.0, 0.0], [0.0, 5.713, 0.0], [0.0, 0.0, 48.0]], "symbols": "P P Pt Pt P P P P Pt Pt P P P P Pt Pt P P P P Pt Pt P P P P Pt Pt P P P P Pt Pt P P P P Pt Pt P P P P Pt Pt P P V N V N V N V N V N V N V N V N V N V N V N V N V N V N V N V N V N V N V N V N V N V N V N V N", "substrate_atoms": 48, "positions_from_the_learned_potential_A": [[3.55, 3.59, 7.07], [5.02, 0.73, 7.06], [5.67, 2.86, 7.74], [2.9, 0.0, 7.75], [2.22, 2.24, 8.17], [0.63, 5.1, 8.17], [3.49, 5.07, 9.89], [5.08, 2.22, 9.89], [0.0, 5.71, 10.5], [2.85, 2.85, 10.5], [2.22, 0.64, 11.11], [0.64, 3.49, 11.11], [3.48, 3.48, 12.71], [5.08, 0.63, 12.71], [0.0, 2.86, 13.34], [2.86, 0.0, 13.34], [2.23, 2.23, 13.97], [0.63, 5.08, 13.97], [3.48, 5.08, 15.57], [5.08, 2.23, 15.57], [0.0, 0.0, 16.2], [2.86, 2.86, 16.2], [2.23, 0.63, 16.83], [0.63, 3.48, 16.83], [3.48, 3.48, 18.43], [5.08, 0.63, 18.43], [0.0, 2.86, 19.05], [2.86, 0.0, 19.05], [2.23, 2.23, 19.68], [0.63, 5.08, 19.68], [3.48, 5.08, 21.28], [5.08, 2.23, 21.28], [0.0, 0.0, 21.91], [2.86, 2.86, 21.91], [2.23, 0.63, 22.54], [0.63, 3.48, 22.54], [3.48, 3.48, 24.14], [5.09, 0.62, 24.14], [5.71, 2.85, 24.76], [2.86, 5.7, 24.76], [2.22, 2.22, 25.37], [0.64, 5.07, 25.37], [3.52, 5.08, 27.04], [5.05, 2.22, 27.04], [0.04, 0.01, 27.55], [2.82, 2.86, 27.55], [2.24, 0.67, 28.19], [0.62, 3.53, 28.19], [4.39, 4.7, 40.67], [0.11, 0.42, 40.94], [2.96, 0.41, 38.87], [4.39, 4.7, 38.74], [4.39, 4.7, 36.69], [2.96, 0.42, 36.69], [2.89, 0.24, 34.74], [4.32, 4.58, 34.6], [4.34, 4.58, 32.43], [2.88, 0.3, 32.63], [2.86, 0.41, 30.57], [4.25, 4.62, 30.39], [1.53, 4.7, 40.67], [2.96, 0.42, 40.94], [0.1, 0.41, 38.87], [1.53, 4.7, 38.74], [1.53, 4.7, 36.69], [0.1, 0.42, 36.69], [5.61, 0.4, 34.75], [1.37, 4.65, 34.63], [1.32, 4.68, 32.48], [5.69, 0.38, 32.6], [5.62, 0.27, 30.58], [1.44, 4.64, 30.59], [4.39, 1.84, 40.67], [0.11, 3.27, 40.94], [2.96, 3.27, 38.87], [4.39, 1.84, 38.74], [4.39, 1.84, 36.69], [2.96, 3.27, 36.69], [2.77, 3.25, 34.74], [4.23, 1.8, 34.6], [4.23, 1.81, 32.43], [2.82, 3.23, 32.59], [2.95, 3.15, 30.58], [4.32, 1.76, 30.39], [1.53, 1.84, 40.67], [2.96, 3.27, 40.94], [0.1, 3.27, 38.87], [1.53, 1.84, 38.74], [1.53, 1.84, 36.69], [0.1, 3.27, 36.69], [0.03, 3.11, 34.74], [1.45, 1.73, 34.63], [1.54, 1.73, 32.5], [0.03, 3.16, 32.62], [5.68, 3.25, 30.57], [1.41, 1.78, 30.6]], "relaxed_positions_A": [[3.55, 3.59, 7.07], [5.02, 0.73, 7.06], [5.67, 2.86, 7.74], [2.9, 0.0, 7.75], [2.22, 2.24, 8.17], [0.63, 5.1, 8.17], [3.49, 5.07, 9.89], [5.08, 2.22, 9.89], [0.0, 5.71, 10.5], [2.85, 2.85, 10.5], [2.22, 0.64, 11.11], [0.64, 3.49, 11.11], [3.48, 3.48, 12.71], [5.08, 0.63, 12.71], [0.0, 2.86, 13.34], [2.86, 0.0, 13.34], [2.23, 2.23, 13.97], [0.63, 5.08, 13.97], [3.48, 5.08, 15.57], [5.08, 2.23, 15.57], [0.0, 0.0, 16.2], [2.86, 2.86, 16.2], [2.23, 0.63, 16.83], [0.63, 3.48, 16.83], [3.48, 3.48, 18.43], [5.08, 0.63, 18.43], [0.0, 2.86, 19.05], [2.86, 0.0, 19.05], [2.23, 2.23, 19.68], [0.63, 5.08, 19.68], [3.48, 5.08, 21.28], [5.08, 2.23, 21.28], [0.0, 0.0, 21.91], [2.86, 2.86, 21.91], [2.23, 0.63, 22.54], [0.63, 3.48, 22.54], [3.48, 3.49, 24.15], [5.08, 0.63, 24.14], [5.71, 2.86, 24.76], [2.86, 5.71, 24.77], [2.22, 2.22, 25.38], [0.63, 5.08, 25.38], [3.51, 5.11, 27.05], [5.06, 2.25, 27.05], [0.03, 0.04, 27.58], [2.82, 2.9, 27.58], [2.22, 0.72, 28.19], [0.63, 3.57, 28.2], [4.28, 4.73, 40.69], [-0.0, 0.45, 40.95], [2.85, 0.44, 38.89], [4.28, 4.73, 38.75], [4.28, 4.73, 36.71], [2.85, 0.45, 36.71], [2.86, 0.43, 34.72], [4.28, 4.72, 34.61], [4.27, 4.73, 32.38], [2.87, 0.44, 32.62], [2.89, 0.47, 30.54], [4.26, 4.73, 30.29], [1.42, 4.73, 40.69], [2.85, 0.45, 40.95], [-0.01, 0.44, 38.89], [1.42, 4.73, 38.75], [1.42, 4.73, 36.71], [-0.01, 0.45, 36.71], [5.68, 0.45, 34.73], [1.42, 4.73, 34.66], [1.42, 4.71, 32.54], [5.69, 0.44, 32.56], [5.57, 0.43, 30.53], [1.43, 4.73, 30.61], [4.28, 1.87, 40.69], [-0.0, 3.3, 40.95], [2.85, 3.3, 38.89], [4.28, 1.87, 38.75], [4.28, 1.87, 36.71], [2.85, 3.3, 36.71], [2.87, 3.31, 34.73], [4.28, 1.87, 34.61], [4.28, 1.88, 32.38], [2.87, 3.29, 32.56], [2.99, 3.29, 30.54], [4.3, 1.87, 30.29], [1.42, 1.87, 40.69], [2.85, 3.3, 40.95], [-0.01, 3.3, 38.89], [1.42, 1.87, 38.75], [1.42, 1.87, 36.71], [-0.01, 3.3, 36.71], [0.02, 3.29, 34.71], [1.43, 1.86, 34.66], [1.42, 1.85, 32.54], [-0.02, 3.29, 32.62], [5.67, 3.31, 30.54], [1.41, 1.87, 30.61]], "largest_force_eV_per_A": 0.077}, "notes_on_the_results": {"warnings": ["The slab of PtP₂ carries a field, by which its levels are put 0.19 eV higher at the interface than in its middle. The values are less sure for that.", "Alone, the slab of PtP₂ has states deep in its gap, as a face that isn't fully reconstructed does. Its bare levels, the dipole and the work may therefore be far from a real surface's, and so may the line-up where the crystals hardly bond."]}, "run_times": ["structure search with the learned potential PET-MAD and D3 (96 atoms): 254 s on 16 vCPUs (AMD EPYC).", "r²SCAN+rVV10 potentials and edges of a bulk crystal in our DFT code (12 atoms): 4 s on 16 vCPUs (AMD EPYC).", "HSE06 band edges of a bulk crystal in our DFT code (12 atoms): 7 s on 16 vCPUs (AMD EPYC).", "r²SCAN+rVV10 relaxation of a slab in our DFT code, 3 runs (48 to 96 atoms): 142 to 1,648 s each on 16 vCPUs (Intel Xeon).", "r²SCAN+rVV10 single point of a slab in our DFT code, 3 runs (48 to 96 atoms): 49 to 299 s each on 16 vCPUs (Intel Xeon)."]}